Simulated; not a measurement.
{"formula": "LaCoSb", "space_group": "Cmcm", "property": "plasma frequency and Fermi velocity", "method": {"name": "r²SCAN", "program": "The DFT code and BoltzTraP2 26.3.1", "known_error": "In our tests on 28 metals, its plasma frequencies missed the measured ones by 13% in the median and were mostly too high, most of all in the magnets Fe and FeSn, at 1.7 and 2.6 times the measured."}, "notes": ["BoltzTraP2 interpolated the bands from 2160 irreducible k-points. The sums over the Fermi surface are at 300 K, without spin–orbit coupling. The plasma frequency is Drude's, unscreened. All electrons are taken to have one mean free path λ, which isn't calculated. Correlations that make electrons heavier are left out.", "These are the figures of the magnetic order that is given, and can change much with that order.", "The remaining notes are on the crystal's structure and ground state.", "r²SCAN can give a metal moments that are too large, or that the real one lacks, and can choose the wrong order."], "caution": "The crystal's structure or ground state is in some doubt; see the notes after the results.", "structure": {"cell": {"a": 4.495, "b": 7.566, "c": 8.665}, "sites": [["La", "4a", 0, 0, 0], ["Co", "4c", 0, 0.3165, 0.25], ["Sb", "4c", 0, 0.6598, 0.25]], "relaxed_in": "r²SCAN", "starting_structure": "a guess, made by putting other elements into a known structure and scaling its cell"}, "values": {"plasma_frequency_eV": 1.63, "rms_fermi_velocity_1e5_m_per_s": 1.91, "resistivity_times_mean_free_path_1e-16_ohm_m2": 39.8, "lowest_plasma_frequency_eV": 1.43, "highest_plasma_frequency_eV": 1.83, "resistivity_times_mean_free_path_along_best_axis_1e-16_ohm_m2": 33.4, "resistivity_times_mean_free_path_along_worst_axis_1e-16_ohm_m2": 44.3}, "ground_state": {"method": "r²SCAN", "program": "dft", "energy_above_hull_meV_per_atom": 362, "magnetic_order": "antiferromagnetic", "kind_of_order_is_decided_in_this_method": false}, "notes_on_the_results": {"notes": ["The plasma frequency is 1.83 eV along b, 1.60 along a and 1.43 along c, with a root mean square of 1.63. On their own k-mesh, these sums have 0.68 states per eV and atom at the Fermi level.", "The resistivity times λ is 33.4 × 10⁻¹⁶ Ω m² along b, 43.7 along a and 44.3 along c, with a harmonic mean of 39.8.", "The remaining notes are on the crystal's structure and ground state.", "The crystal's relaxation began in space group Pnma with 12 atoms in the primitive cell, and ended within 0.03 Å of the higher symmetry of space group Cmcm.", "Started from a learned potential's guess instead, DFT relaxes the crystal into another form, with space group Pnma and 22.77 Å³ per atom, which is 11 meV per atom lower, and which the energy above the hull doesn't count."]}, "run_times": {"this_property": ["r²SCAN single point with band energies, 13 runs (12 atoms, 320 k-points, spin-polarised): from 57 s (bands at 60 k-points) to 2.6 min (bands at 424 k-points) on 16 vCPUs, summing to 27 min.", "BoltzTraP2, band interpolation and Boltzmann transport, 5 runs (12 atoms, 16 bands): from 3 s (320 irreducible k-points) to 30 s (2,160 irreducible k-points) on 4 vCPUs (AMD EPYC), summing to 51 s.", "Together these used 7.2 vCPU-hours."]}}